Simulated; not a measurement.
{"material": "I4/mmm Rb₂CaH₄(001) on F-43m DyNiSb(100)", "family": "junctions of semiconductors and insulators", "design": {"substrate": "DyNiSb", "film": "Rb2CaH4", "fit": 1}, "method": "One abrupt interface between two stoichiometric slabs in vacuum, at 0 K, with the film strained to the substrate. Each crystal was relaxed beforehand in r²SCAN+rVV10 in VASP. The learned potential PET-MAD ranked its faces and endings, and with D3 chose the arrangement, and but for a ferromagnet set the film's thinning and inner displacements and each slab's far face, which DFT holds as they are. r²SCAN+rVV10 in our DFT code (PAW, 480 eV, dipole correction) relaxed up to 6 Å on each side of the interface, and the same atoms of each slab alone, for up to three pairs of endings. The values are those of the pair with the highest work of separation less what its two cuts cost in the potential. Band edges are those of the unstrained bulk crystals in HSE06, plus any spin–orbit shift from r²SCAN in VASP, lined up by the atoms' potentials in each slab's middle, and followed to the interface along any field there.", "check_against_measurements": {"summary": "The valence offsets were compared with published measurements on 103 pairs, whatever face was measured, and the conduction offsets on 40, many of them derived from measured gaps. They were 0.91 and 0.93 eV off (root mean square). Half of the valence offsets were within 0.38 eV, but 19 missed by over 1 eV, and the worst by 3.9 eV. Sorted afterwards, those with a face that is said to be made neutral by a partly filled plane, or with a warning of a field, did no better than predicting no change, and those with a gap of over 6 eV were about 1.2 eV off. The work and the dipole are unchecked. About a fifth of the library was added after this comparison: most of its magnets, ordered alloys and semimetals, every crystal of over 24 atoms, and those with Pr, Nd or a noble gas.", "properties": {"valence offset": {"bar": "missed, with a mean error in a change of 0.92 eV, against a bar of 0.35 and 1.76 for predicting no change", "least_change_taken_as_resolved": "0.95 eV"}, "conduction offset": {"bar": "missed, with a mean error in a change of 0.70 eV, against a bar of 0.35 and 1.42 for predicting no change", "least_change_taken_as_resolved": "0.95 eV"}}}, "warnings": ["DyNiSb's bare levels, and so the dipole, are those of its partly filled plane, and may be far from a real surface's.", "The 4f electrons of Dy are held in the core, as for a trivalent atom.", "Nothing tests whether the two crystals would react, or whether this interface could be grown. Other faces, endings or oxygen contents can give very different values."], "caution": "Some of these results are doubtful; see the notes after them.", "substrate": {"formula": "DyNiSb", "space_group": "F-43m", "lattice_lengths_A": [6.294, 6.294, 6.294], "face": "(100)", "cells_in_the_ending": 2, "outer_planes_before_relaxing": "Ni, Dy₂Sb₂ at 1.6 Å", "hse06_gap_eV": 0.43, "spin_orbit_coupling_included": true, "bare_ionisation_energy_eV": 3.87, "bare_electron_affinity_eV": 3.43}, "film": {"formula": "Rb2CaH4", "space_group": "I4/mmm", "lattice_lengths_A": [4.459, 4.459, 14.713], "face": "(001)", "cells_in_the_ending": 1, "outer_planes_before_relaxing": "RbH, CaH₂ at 2.3 Å", "hse06_gap_eV": 4.43, "spin_orbit_coupling_included": true, "bare_ionisation_energy_eV": 4.79, "bare_electron_affinity_eV": 0.36}, "fit": "2 cells of Rb₂CaH₄(001) on 2 of DyNiSb(100), with [110] along [001], in 39.6 Å² and 84 atoms; the film is strained by −0.2% and −0.2% in the plane and +0.2% along its normal", "values": {"valence_offset_eV": -3.85, "conduction_offset_eV": 0.15, "work_of_separation_J_per_m2": 0.9, "shortest_distance_across_A": 1.69, "interface_dipole_eV": -2.92, "alignment": "between types I and II, as the two conduction edges are nearly level"}, "standard_errors": {}, "definitions": {"valence_offset_eV": "The film's valence edge less the substrate's.", "conduction_offset_eV": "The film's conduction edge less the substrate's.", "work_of_separation_J_per_m2": "The energy to part the interface into two relaxed slabs, with the film still strained.", "shortest_distance_across_A": "The shortest distance between an atom of the substrate and one of the film.", "interface_dipole_eV": "How far joining raises the film's levels against the substrate's, from where a common vacuum level puts them."}, "search": ["the learned potential PET-MAD, with D3's dispersion, relaxed 32 placings, and has a work of separation of 1.00 J/m² for this one", "DyNiSb(100) is made neutral by a partly filled outer plane, and ends, before relaxing and in 2 cells of its face, in Ni, Dy₂Sb₂ at 1.6 Å", "Rb₂CaH₄ ends, before relaxing and in one cell of its face, in RbH, CaH₂ at 2.3 Å", "the potential has no spin, and was given Y in place of Dy"], "other_endings": [], "bonding": "shortest distance across 1.69 Å (H–Ni, the film's atom first); contacts within 1.17 times their covalent radii and 0.7 Å of both atoms' shortest: H–Ni 5.0 per nm² at 1.69–1.71 Å, Rb–Sb 5.0 per nm² at 3.33 Å", "structure": {"cell_A": [[4.45, 4.45, 0.0], [-4.45, 4.45, 0.0], [0.0, 0.0, 56.0]], "symbols": "Ni Dy Sb Dy Sb Ni Ni Dy Sb Dy Sb Ni Ni Dy Sb Dy Sb Ni Ni Dy Sb Dy Sb Ni Ni Dy Sb Dy Sb Ni Ni Dy Sb Dy Sb Ni Ni Dy Sb Dy Sb Ni H Rb Ca H H Rb H H Rb Ca H H Rb H H Rb Ca H H Rb H H Rb Ca H H Rb H H Rb Ca H H Rb H H Rb Ca H H Rb H", "substrate_atoms": 42, "positions_from_the_learned_potential_A": [[-2.22, 4.45, 6.66], [4.36, 4.45, 7.85], [-2.23, 2.24, 7.81], [0.08, 4.45, 7.85], [-2.23, 6.67, 7.81], [0.0, 6.68, 9.43], [-0.0, 2.23, 9.43], [-2.23, 6.67, 10.99], [0.01, 4.45, 10.99], [-2.23, 2.23, 10.99], [4.44, 4.45, 10.99], [-2.23, 4.45, 12.57], [2.23, 4.45, 12.57], [0.0, 0.0, 14.14], [2.23, 6.68, 14.14], [0.0, 4.45, 14.14], [2.23, 2.23, 14.14], [0.0, 6.68, 15.71], [0.0, 2.23, 15.71], [2.23, 2.23, 17.29], [0.0, 4.45, 17.29], [-2.23, 2.23, 17.29], [0.0, 0.0, 17.29], [-2.23, 4.45, 18.86], [2.23, 4.45, 18.86], [0.0, 0.0, 20.43], [2.23, 6.68, 20.43], [0.0, 4.45, 20.43], [2.23, 2.23, 20.43], [0.0, 6.68, 22.01], [0.0, 2.23, 22.01], [2.22, 2.23, 23.56], [-0.0, 4.46, 23.6], [-2.22, 2.23, 23.56], [-0.0, 8.9, 23.59], [-2.23, 4.45, 25.14], [2.22, 4.45, 25.14], [-0.0, 8.81, 26.79], [-2.16, 2.23, 26.69], [-0.0, 4.54, 26.79], [2.15, 2.23, 26.69], [-0.01, 2.23, 28.18], [-0.02, 4.33, 49.34], [-2.24, 6.56, 49.23], [-0.01, 4.35, 47.05], [-0.03, 6.57, 47.02], [-2.24, 4.34, 47.03], [-2.24, 6.56, 44.87], [-0.02, 4.34, 44.74], [-2.24, 6.56, 41.99], [-0.02, 4.34, 41.86], [-2.24, 6.56, 39.68], [-2.24, 4.34, 39.68], [-0.02, 6.56, 39.68], [-0.02, 4.34, 37.5], [-2.24, 6.56, 37.37], [-0.02, 4.34, 34.61], [-2.24, 6.56, 34.49], [-0.02, 4.3, 32.37], [-0.02, 2.11, 32.37], [2.2, 4.33, 32.17], [-2.13, 6.55, 30.16], [-0.01, 3.58, 29.13], [-0.02, 8.78, 49.34], [2.21, 6.56, 49.23], [-0.01, 8.8, 47.05], [-0.03, 2.12, 47.02], [2.21, 4.34, 47.03], [2.21, 6.56, 44.87], [-0.02, 8.79, 44.74], [2.21, 6.56, 41.99], [-0.02, 8.79, 41.86], [2.21, 6.56, 39.68], [2.21, 4.34, 39.68], [-0.02, 2.11, 39.68], [-0.02, 8.79, 37.5], [2.21, 6.56, 37.37], [-0.02, 8.79, 34.61], [2.21, 6.56, 34.49], [-0.02, 8.82, 32.39], [-0.03, 6.56, 32.26], [-2.25, 4.33, 32.17], [2.07, 6.56, 30.14], [-0.01, 0.83, 29.06]], "relaxed_positions_A": [[-2.22, 4.45, 6.66], [4.36, 4.45, 7.85], [-2.23, 2.24, 7.81], [0.08, 4.45, 7.85], [-2.23, 6.67, 7.81], [0.0, 6.68, 9.43], [-0.0, 2.23, 9.43], [-2.23, 6.67, 10.99], [0.01, 4.45, 10.99], [-2.23, 2.23, 10.99], [4.44, 4.45, 10.99], [-2.23, 4.45, 12.57], [2.23, 4.45, 12.57], [0.0, 0.0, 14.14], [2.23, 6.68, 14.14], [0.0, 4.45, 14.14], [2.23, 2.23, 14.14], [0.0, 6.68, 15.71], [0.0, 2.23, 15.71], [2.23, 2.23, 17.29], [0.0, 4.45, 17.29], [-2.23, 2.23, 17.29], [0.0, 0.0, 17.29], [-2.23, 4.45, 18.86], [2.23, 4.45, 18.86], [0.0, 0.0, 20.43], [2.23, 6.68, 20.43], [0.0, 4.45, 20.43], [2.23, 2.23, 20.43], [0.0, 6.68, 22.01], [0.0, 2.23, 22.01], [2.22, 2.23, 23.56], [0.0, 4.47, 23.59], [-2.22, 2.23, 23.56], [0.0, 8.9, 23.59], [-2.23, 4.46, 25.13], [2.23, 4.46, 25.13], [0.0, 8.84, 26.77], [-2.16, 2.24, 26.67], [0.0, 4.53, 26.76], [2.16, 2.24, 26.67], [0.0, 2.26, 28.23], [0.0, 4.24, 48.97], [-2.22, 6.46, 48.87], [0.01, 4.25, 46.69], [-0.0, 6.47, 46.66], [-2.22, 4.24, 46.67], [-2.22, 6.47, 44.5], [0.0, 4.24, 44.38], [-2.22, 6.47, 41.62], [0.0, 4.24, 41.5], [-2.22, 6.47, 39.32], [-2.22, 4.24, 39.32], [0.0, 6.47, 39.32], [0.0, 4.24, 37.13], [-2.22, 6.47, 37.01], [0.0, 4.24, 34.25], [-2.22, 6.47, 34.13], [0.0, 4.15, 31.94], [0.0, 2.01, 32.23], [2.23, 4.22, 31.93], [-1.97, 6.44, 29.98], [0.0, 3.66, 29.18], [0.0, 8.69, 48.97], [2.23, 6.46, 48.87], [0.01, 8.7, 46.69], [-0.0, 2.02, 46.66], [2.23, 4.24, 46.67], [2.23, 6.47, 44.5], [0.0, 8.69, 44.38], [2.23, 6.47, 41.62], [0.0, 8.69, 41.5], [2.23, 6.47, 39.32], [2.23, 4.24, 39.32], [0.0, 2.02, 39.32], [0.0, 8.69, 37.13], [2.23, 6.47, 37.01], [0.0, 8.69, 34.25], [2.23, 6.47, 34.13], [0.01, 8.76, 31.99], [0.0, 6.46, 32.01], [-2.23, 4.22, 31.93], [1.99, 6.44, 29.98], [0.0, 0.78, 29.07]], "largest_force_eV_per_A": 0.069}, "notes_on_the_results": {"known_limit": "The crystals have begun to react or mix, which the values include, where atoms have lost at least half of their shortest bonds to their own crystal and are bonded to the other: 1 H of Rb₂CaH₄ (from Ca to Ni). Where our DFT code holds a lanthanide's 4f shell in the core, it uses pslibrary's PAW files with an added f projector. That projector was set by agreement with VASP, so a repeat in VASP isn't wholly independent. Our DFT code often warns that a k-mesh, which is shifted off Γ, lacks the crystal's symmetry. For 107 bulk crystals with that warning, the HSE06 gaps were within 0.1 eV of VASP's. Its effect on the slabs is untested.", "warnings": ["The joined cell has next to no gap in r²SCAN, so the offsets depend on how the states there are filled."]}, "run_times": ["structure search with the learned potential PET-MAD and D3 (84 atoms): 192 s on 16 vCPUs (AMD EPYC).", "r²SCAN+rVV10 potentials and edges of a bulk crystal in our DFT code, 2 runs (3 to 7 atoms): 6 to 9 s each on 16 vCPUs (AMD EPYC).", "HSE06 band edges of a bulk crystal in our DFT code (3 atoms): 20 s on 16 vCPUs (AMD EPYC).", "HSE06 band edges of a bulk crystal in our DFT code (7 atoms): 9 s on 16 vCPUs (Intel Xeon).", "r²SCAN+rVV10 relaxation of a slab in our DFT code, 3 runs (42 to 84 atoms): 49 to 1,154 s each on 16 vCPUs (AMD EPYC, Intel Xeon).", "r²SCAN+rVV10 single point of a slab in our DFT code, 3 runs (42 to 84 atoms): 11 to 87 s each on 16 vCPUs (AMD EPYC)."]}